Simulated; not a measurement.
{"formula": "Ga4GeSe7", "space_group": "Pc", "property": "orbital make-up of the electronic states", "method": {"name": "r²SCAN+rVV10, with Löwdin's projections of the states", "program": "our DFT code", "known_error": "In our tests on 61 crystals, our DFT code and VASP agreed within 0.05 eV on a centre and 1 point on a share nine times in ten, but another choice of orbitals often changes a share by 10 to 60% of itself, and typically moves a centre by 0.1 eV, or by 0.3 for an early metal's d and 0.7 for a metal's p."}, "notes": ["Our DFT code projects the states on free atoms' orbitals, made orthogonal by Löwdin's method, and our own script averages over energy, so counts and shares are approximate.", "A shell's centre is the mean energy of the middle 80% of its filled states, over all its element's atoms, and its marks are the means around their 10% and 90% points. Its count includes its share of the bonds, so a formally empty shell has one too.", "Energies are from the valence-band top, and states are counted down to −17 eV. A shell may have gaps between its marks, so its centre is a mean and needn't be a level. Weight in a distant band can pull a mark far out, and the centre too.", "The shares of the highest filled and the lowest empty state are means over any states that are degenerate with them. Those within 0.3 eV can differ, since a flatter band nearby can outweigh that state.", "The rest of the states lies in shells that aren't named, such as most elements' outer s, or in no orbital, as between the atoms.", "These states are calculated without spin–orbit coupling, which would split Se 4p.", "The remaining notes are on the crystal's structure and ground state.", "The gap in r²SCAN+rVV10 is typically 20 to 30% too narrow, by our tests."], "values": {"filled_shells": {"Ga 4s": {"electrons_per_atom": 1.0, "centre_eV": -7.03, "lower_mark_eV": -13.4, "upper_mark_eV": -4.1}, "Ga 4p": {"electrons_per_atom": 1.7, "centre_eV": null, "lower_mark_eV": null, "upper_mark_eV": -1.5}, "Ge 4s": {"electrons_per_atom": 1.9, "centre_eV": -6.26, "lower_mark_eV": -9.4, "upper_mark_eV": -0.8}, "Ge 4p": {"electrons_per_atom": 1.9, "centre_eV": null, "lower_mark_eV": null, "upper_mark_eV": -0.5}, "Se 4p": {"electrons_per_atom": 4.4, "centre_eV": -2.39, "lower_mark_eV": -5.7, "upper_mark_eV": -0.5}}, "shares_within_0.3_eV_of_the_valence_band_top_percent": {"Se 4p": 86, "Ge 4p": 5, "Ge 4s": 4, "Ga 4p": 2, "the rest": 2}, "shares_within_0.3_eV_of_the_conduction_band_bottom_percent": {"Ga 4s": 30, "Se 4p": 27, "Ge 4p": 14, "Ga 4p": 12, "Ge 4s": 1, "the rest": 15}, "shares_of_the_highest_filled_state_percent": {"Se 4p": 79, "Ge 4p": 9, "Ge 4s": 7, "Ga 4p": 2, "the rest": 3}, "shares_of_the_lowest_empty_state_percent": {"Ga 4s": 41, "Se 4p": 30, "Ga 4p": 8, "Ge 4p": 5, "Ge 4s": 1, "the rest": 16}}, "structure": {"cell": {"a": 7.518, "b": 6.708, "c": 13.027, "beta": 107.5}, "sites": [["Ga", "2a", 0, 0.0736, 0], ["Ga", "2a", 0.2557, 0.4226, 0.5081], ["Ga", "2a", 0.38, 0.2469, 0.2457], ["Ga", "2a", 0.5134, 0.0813, 0.0045], ["Ge", "2a", 0.8699, 0.3191, 0.2174], ["Se", "2a", 0.0972, 0.0465, 0.1953], ["Se", "2a", 0.2155, 0.2486, 0.9241], ["Se", "2a", 0.3642, 0.4154, 0.6967], ["Se", "2a", 0.4953, 0.2623, 0.4432], ["Se", "2a", 0.6185, 0.0487, 0.1997], ["Se", "2a", 0.7314, 0.2763, 0.9518], ["Se", "2a", 0.958, 0.2637, 0.4303]], "relaxed_in": "r²SCAN+rVV10", "starting_structure": "a guess, made by putting other elements into another crystal's structure, and relaxing or resizing it with learned potentials"}, "ground_state": {"method": "r²SCAN+rVV10", "program": "our DFT code", "energy_above_hull_meV_per_atom": 15, "magnetic_order": "none"}, "notes_on_the_results": {"notes": ["Part of Ga 4p lies far down, among the s bands, which pull its lower mark down to −13.0 eV, and can pull its centre too, which comes out at −5.45 eV, so neither is given as a value.", "Part of Ge 4p lies far down, among the s bands, which pull its lower mark down to −9.9 eV, and can pull its centre too, which comes out at −2.70 eV, so neither is given as a value."]}, "run_times": {"this_property": ["Our DFT code, r²SCAN+rVV10 single point with density of states (24 atoms, 48 k-points, 360-point k-mesh for the density of states): 4.1 min on 16 vCPUs (AMD EPYC)."]}}